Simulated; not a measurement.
{"formula": "Ag3SbSe4", "space_group": "Pmn2_1", "property": "band gap", "method": {"name": "HSE06, without phonons or spin–orbit coupling, but for the values that name the coupling", "program": "dft", "known_error": "In our tests on 80 compounds of Cu or Ag, HSE06 missed the measured gap by 0.35 eV on average, and was usually too narrow."}, "notes": ["The change that spin–orbit coupling makes to the gap is from HSE06 made self-consistent with it."], "caution": "The crystal's structure or ground state is in some doubt; see the notes after the results.", "values": {"band_gap_eV": 0.88, "gap_type": "direct", "valence_top_at": "Γ", "conduction_bottom_at": "Γ", "least_direct_gap_eV": 0.88, "band_gap_with_spin_orbit_eV": 0.84, "least_direct_gap_with_spin_orbit_eV": 0.84}, "structure": {"cell": {"a": 8.137, "b": 7.531, "c": 6.805}, "sites": [["Ag", "2a", 0, 0.1641, 0], ["Ag", "4b", 0.203, 0.2804, 0.3669], ["Sb", "2a", 0, 0.8039, 0.3981], ["Se", "2a", 0, 0.0964, 0.5783], ["Se", "2a", 0, 0.8192, 0.0285], ["Se", "4b", 0.2454, 0.6238, 0.5025]], "relaxed_in": "r²SCAN+rVV10", "starting_structure": "a guess, made by putting other elements into another crystal's structure, and relaxing or resizing it with learned potentials"}, "ground_state": {"method": "r²SCAN+rVV10", "program": "dft", "energy_above_hull_meV_per_atom": 46, "band_gap_eV": 0.34, "band_gap_with_spin_orbit_eV": 0.33, "magnetic_order": "none"}, "notes_on_the_results": {"notes": ["The coupling changes the ground state's gap, and its direct gaps on average, by so little that the bands are taken not to be inverted by it.", "The remaining notes are on the crystal's structure and ground state.", "The crystal's relaxation moved far from the starting structure.", "The ground state's band edges weren't searched for again with spin–orbit coupling, so its gap with that may be too wide."]}, "run_times": {"this_property": ["HSE06 single point with band energies, 3 runs (16 atoms): from 59 s (12 k-points, bands at 7 k-points) to 2.5 min (3×3×3 k-mesh, bands at 8 k-points) on 16 vCPUs, summing to 5.3 min.", "HSE06 single point, 3 runs (16 atoms): from 69 s (12 k-points) to 4.3 min (36 k-points) on 16 vCPUs (AMD EPYC), summing to 7.2 min.", "HSE06+SOC single point (16 atoms, 3×3×3 k-mesh): 2.9 min on 32 vCPUs (AMD EPYC).", "Together these used 4.8 vCPU-hours."]}}